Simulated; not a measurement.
{"formula": "CsZnBe3F9", "space_group": "P-6c2", "property": "Bader charges", "method": {"name": "r²SCAN, with Bader's analysis of the density", "program": "our DFT code", "known_error": "In our tests on over 100 crystals, our DFT code's and VASP's mean charges of an element differed by 0.01 e in the median, and by about 0.3 e at most, in perchlorates, where our DFT code's match a calculation with all the electrons."}, "notes": ["A Bader charge is not an oxidation state: in a salt it's usually smaller, and in an alloy it also counts how the atoms share the space.", "Our own script averages the atoms' charges, and gives any maximum of the density on a bond between two like atoms of a non-metal or metalloid to those atoms.", "The remaining notes are on the crystal's structure and ground state.", "The gap of a halide in r²SCAN is typically 25 to 35% too narrow, by our tests."], "values": {"mean_charges_e": {"Cs": 0.95, "Zn": 1.56, "Be": 1.79, "F": -0.87}, "mean_basin_volumes_Å3": {"Cs": 35.5, "Zn": 8.5, "Be": 1.3, "F": 15.5}}, "structure": {"cell": {"a": 6.805, "c": 9.757}, "sites": [["Cs", "2a", 0, 0, 0], ["Zn", "2c", "1/3", "2/3", 0], ["Be", "6k", 0.467, 0.0566, 0.25], ["F", "6k", 0.4267, 0.2683, 0.25], ["F", "12l", 0.0808, 0.4372, 0.1206]], "relaxed_in": "r²SCAN", "starting_structure": "a guess, made by putting other elements into another crystal's structure, and relaxing or resizing it with learned potentials"}, "ground_state": {"method": "r²SCAN", "program": "our DFT code", "energy_above_hull_meV_per_atom": 0, "magnetic_order": "none"}, "notes_on_the_results": {"notes": ["The basins leave out 4% of the cell, where the density is under 0.001 electrons per bohr³."]}, "run_times": {"this_property": ["Our DFT code, r²SCAN single point with Bader charges (28 atoms, 144 k-points): 47 s on 4 vCPUs (Intel Xeon)."]}}